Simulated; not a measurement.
{"material": "C2/m NbTe₂(20-1) on P6₃/mmc GaSe(0001)", "family": "metals on semiconductors and insulators", "design": {"substrate": "GaSe P6_3/mmc", "film": "NbTe2", "fit": 1}, "method": "One abrupt interface between two stoichiometric slabs in vacuum, at 0 K, with the film strained to the substrate. Indices are on the axes of each space group's standard setting. Each crystal was relaxed beforehand in r²SCAN+rVV10 in VASP. The learned potential PET-MAD ranked its faces and endings, and with D3 chose the arrangement, and but for magnetic metals and some other magnets set the film's thinning and inner displacements and each slab's far face, which DFT holds as they are. r²SCAN+rVV10 in our DFT code (PAW, 480 eV, dipole correction) relaxed up to 6 Å on each side of the interface, and the same atoms of each slab alone, for up to three pairs of endings. The values are those of the pair with the highest work of separation less the cost of its two cuts, which is the potential's less what the bare slabs gain in DFT. Band edges are those of the unstrained bulk crystals in HSE06, plus any spin–orbit shift from r²SCAN in VASP, lined up by the atoms' potentials in each slab's middle, and followed to the interface along any field there.", "check_against_measurements": {"summary": "The barriers were compared with published measurements on 249 pairs, whatever face was measured and with a pair's two barriers related by its measured gap, and were 0.45 eV off for electrons and 0.53 for holes (root mean square), with the largest misses on wide gaps. Their differences between two substrates under one metal beat predicting none, though for electrons only narrowly without the gaps of over 5 eV, but those between two metals on one substrate didn't: they were 0.44 eV off against 0.38, though 70% of those measured at 0.2 eV or more had the right sign. The works were compared with those of 62 pairs, mostly from liquid drops on ceramics or glass and then raised by 28% (the median by which the solid metals' calculated surface energies exceed their liquids' measured surface tensions), and were 0.76 J/m² too high on average, most of all on nitrides, SiC and diamond, and their differences were worse than predicting none (1.04 against 0.54 J/m²). The dipole is unchecked. Where two metals' barriers were calculated to differ by 0.65 eV or more, the measured difference was typically a third of that, so a ranking of metals is the calculation's, and may not hold in real contacts. The 25 electron barriers that were calculated at 0.6 eV or less, with 1.5 eV or more for holes, were 0.5 eV too low on average. About a fifth of the library was added after this comparison: most of its magnets, ordered alloys and semimetals, every crystal of over 24 atoms, and those with Pr, Nd or a noble gas. Eleven electron barriers with those metals, seven of them Cr's, were then 0.77 eV off, or 0.43 without Cr on BN, which was 2.2 eV too low. Three more were stopped unfinished.", "properties": {"electron barrier": {"bar": "missed, with an error in a change of substrate of 0.63 eV, against a bar of 0.40 and 1.31 for predicting no change", "least_change_taken_as_resolved": "0.65 eV"}, "hole barrier": {"bar": "missed, with an error in a change of substrate of 0.80 eV, against a bar of 0.40 and 1.71 for predicting no change", "least_change_taken_as_resolved": "0.8 eV"}}, "failed": {"a barrier's change between two metals on one substrate": "an error of 0.44 eV, against a bar of 0.40 and 0.38 for predicting no change", "work of separation": "an error in a change of 1.04 J/m², against a bar of 0.45 and 0.54 for predicting no change"}}, "known_limit": "Against measurements of liquid metals on crystals with a gap, this method's works of separation did worse than predicting no change. They are those of ideal, clean faces, and can be many times the measured ones, above all on diamond, SiC and nitrides.", "warnings": ["Nothing tests how far the two crystals would react in time, or whether this interface could be grown. Other faces, endings or oxygen contents can give very different values."], "substrate": {"formula": "GaSe", "space_group": "P6_3/mmc", "lattice_lengths_A": [3.757, 3.757, 16.024], "face": "(0001)", "cells_in_the_ending": 1, "outer_planes_before_relaxing": "Se, Ga at 1.2 Å", "on_the_relaxed_bare_face": "each element's outermost atom lies at a depth of 0.0 Å for Se and 1.2 Å for Ga", "hse06_gap_eV": 1.79, "r2scan_rvv10_gap_without_spin_orbit_coupling_eV": 1.41, "spin_orbit_coupling_included": true, "bare_ionisation_energy_eV": 5.44, "bare_electron_affinity_eV": 3.64}, "film": {"formula": "NbTe2", "space_group": "C2/m", "lattice_lengths_A": [14.805, 3.678, 9.427], "face": "(20-1)", "cells_in_the_ending": 1, "outer_planes_before_relaxing": "Te₂, Te at 0.6 Å, Nb₃ at 2.0 Å", "on_the_relaxed_bare_face": "each element's outermost atom lies at a depth of 0.0 Å for Te and 1.9 Å for Nb", "note": "The lattice lengths are the unstrained crystal's, and the bare levels the strained film's.", "bare_work_function_eV": 5.07}, "fit": "1 cell of NbTe₂(20-1) on 3 of GaSe(0001), with [010] along [11-20], in 36.7 Å² and 54 atoms; the film is strained by +2.1% and +0.3% in the plane and −0.9% along its normal", "values": {"electron_barrier_eV": 1.1, "hole_barrier_eV": 0.7, "work_of_separation_J_per_m2": 0.3, "shortest_distance_across_A": 3.78, "interface_dipole_eV": 0.33}, "standard_errors": {}, "definitions": {"electron_barrier_eV": "The substrate's conduction edge less the Fermi level.", "hole_barrier_eV": "The Fermi level less the substrate's valence edge.", "work_of_separation_J_per_m2": "The energy to part the interface into two relaxed slabs, with the film still strained.", "shortest_distance_across_A": "The shortest distance between an atom of the substrate and one of the film.", "interface_dipole_eV": "How far joining raises the film's levels against the substrate's, from where a common vacuum level puts them."}, "search": ["the learned potential PET-MAD, with D3's dispersion, relaxed 32 placings, and has a work of separation of 0.34 J/m² for this one", "GaSe ends, before relaxing and in one cell of its face, in Se, Ga at 1.2 Å", "NbTe₂ ends, before relaxing and in one cell of its face, in Te₂, Te at 0.6 Å, Nb₃ at 2.0 Å"], "other_endings": [], "bonding": "shortest distance across 3.78 Å (Te–Se, the film's atom first); contacts within 1.17 times their covalent radii and 0.7 Å of both atoms' shortest: none", "structure": {"cell_A": [[3.757, 0.0, 0.0], [-1.879, 9.762, 0.0], [0.0, 0.0, 48.0]], "symbols": "Se Ga Ga Se Se Ga Ga Se Se Ga Ga Se Se Ga Ga Se Se Ga Ga Se Se Ga Ga Se Se Ga Ga Se Se Ga Ga Se Se Ga Ga Se Te Te Te Nb Nb Nb Te Te Te Te Te Te Nb Nb Nb Te Te Te", "substrate_atoms": 36, "positions_from_the_learned_potential_A": [[-0.0, 2.17, 6.8], [1.88, 1.09, 7.96], [1.88, 1.08, 10.4], [0.0, 2.17, 11.57], [1.88, 1.08, 14.83], [0.0, 2.17, 15.98], [0.0, 2.17, 18.42], [1.88, 1.08, 19.58], [0.0, 2.17, 22.84], [1.88, 1.08, 23.99], [1.88, 1.07, 26.42], [0.0, 2.16, 27.56], [1.88, 5.43, 6.8], [-0.0, 4.34, 7.96], [0.0, 4.34, 10.4], [1.88, 5.42, 11.57], [0.0, 4.34, 14.83], [1.88, 5.42, 15.98], [1.88, 5.42, 18.42], [0.0, 4.34, 19.58], [1.88, 5.42, 22.84], [-0.0, 4.34, 24.0], [0.0, 4.35, 26.44], [1.88, 5.43, 27.62], [-0.0, 8.68, 6.8], [1.88, 7.6, 7.96], [1.88, 7.59, 10.4], [0.0, 8.68, 11.57], [1.88, 7.59, 14.83], [0.0, 8.68, 15.98], [0.0, 8.68, 18.42], [1.88, 7.59, 19.58], [0.0, 8.68, 22.84], [1.88, 7.59, 24.0], [1.88, 7.58, 26.44], [0.0, 8.67, 27.6], [0.02, 2.12, 41.2], [1.9, 5.22, 41.16], [0.02, 8.59, 40.66], [1.9, 1.45, 39.3], [0.02, 4.23, 39.26], [1.9, 7.02, 39.18], [1.9, 9.64, 37.85], [1.9, 3.28, 37.36], [0.02, 6.33, 37.3], [0.01, 8.68, 34.58], [0.01, 1.99, 34.54], [1.89, 5.38, 34.06], [1.89, 8.0, 32.71], [1.89, 1.03, 32.64], [0.02, 3.82, 32.6], [0.01, 6.43, 31.23], [0.01, 0.04, 30.74], [1.89, 3.15, 30.71]], "relaxed_positions_A": [[-0.0, 2.17, 6.8], [1.88, 1.09, 7.96], [1.88, 1.08, 10.4], [0.0, 2.17, 11.57], [1.88, 1.08, 14.83], [0.0, 2.17, 15.98], [0.0, 2.17, 18.42], [1.88, 1.08, 19.58], [0.0, 2.17, 22.84], [1.88, 1.08, 23.99], [1.88, 1.08, 26.42], [0.0, 2.17, 27.55], [1.88, 5.43, 6.8], [-0.0, 4.34, 7.96], [0.0, 4.34, 10.4], [1.88, 5.42, 11.57], [0.0, 4.34, 14.83], [1.88, 5.42, 15.98], [1.88, 5.42, 18.42], [0.0, 4.34, 19.58], [1.88, 5.42, 22.84], [-0.0, 4.34, 24.0], [0.0, 4.36, 26.43], [1.88, 5.43, 27.6], [-0.0, 8.68, 6.8], [1.88, 7.6, 7.96], [1.88, 7.59, 10.4], [0.0, 8.68, 11.57], [1.88, 7.59, 14.83], [0.0, 8.68, 15.98], [0.0, 8.68, 18.42], [1.88, 7.59, 19.58], [0.0, 8.68, 22.84], [1.88, 7.59, 24.0], [1.88, 7.59, 26.43], [0.0, 8.67, 27.58], [0.02, 1.95, 41.2], [1.89, 5.05, 41.16], [0.01, 8.42, 40.66], [1.9, 1.28, 39.3], [0.01, 4.06, 39.26], [1.89, 6.85, 39.18], [1.89, 9.47, 37.85], [1.89, 3.11, 37.36], [0.01, 6.16, 37.3], [0.01, 8.69, 34.63], [0.01, 2.01, 34.54], [1.89, 5.38, 34.05], [1.88, 8.02, 32.75], [1.89, 1.03, 32.65], [0.01, 3.82, 32.57], [0.0, 6.46, 31.27], [0.01, 0.06, 30.76], [1.89, 3.15, 30.69]], "largest_force_eV_per_A": 0.047}, "run_times": ["structure search with the learned potential PET-MAD and D3 (54 atoms): 131 s on 16 vCPUs (AMD EPYC).", "r²SCAN+rVV10 potentials and edges of a bulk crystal in our DFT code (8 atoms): 7 s on 16 vCPUs (Intel Xeon).", "HSE06 band edges of a bulk crystal in our DFT code (8 atoms): 7 s on 16 vCPUs (AMD EPYC).", "r²SCAN+rVV10 relaxation of a slab in our DFT code, 3 runs (18 to 54 atoms): 54 to 128 s each on 16 vCPUs (Intel Xeon).", "r²SCAN+rVV10 single point of a slab in our DFT code, 3 runs (18 to 54 atoms): 26 to 150 s each on 16 vCPUs (Intel Xeon)."]}